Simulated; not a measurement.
{"series": "S at the Σ3 (111)[1-10] symmetric tilt boundary of fcc metals", "what_changes": "the host", "about": "These values are gathered from the members' own records, and the series may have further members that aren't given here. A pair of members is compared in the methods that have both. The methods disagree on it if two put it in opposite orders, each by more than any stated margin, and it's otherwise too close to tell if one is within that margin. Signs are counted likewise. A percentage is null where the mean size is within the margin. Agreement between methods doesn't show that they're right.", "quantities": [{"quantity": "segregation energy, in eV: the guest's lowest form at the boundary less its lowest in the bulk, so negative where it's bound", "methods_and_checks": ["r²SCAN relaxations, from a learned potential's search, with the other methods as single points on those structures, scaled to their own lattices. They're at 0 K, with one guest in a small periodic cell. In our tests on 14 cases in metals, twice the area moved the lowest segregation energy by 0.04 eV on average (6% of the mean size, and at most 0.20 eV), and the change in the work of separation by 0.05 eV on average (5% of the mean size, and at most 0.39 eV). Harder searches on other potentials found a form over 0.05 eV lower, in the bulk or at the boundary, in none of 40 random cases, and on the faces in 1 of 40. This sort missed its lab check, of segregation energies in metals. Differences between guests' enthalpies in one metal were off by 0.43 eV, or 139% of their measured size. The median of three of our higher-energy boundaries stood for a polycrystal. Ours is the lowest site's energy at 0 K, while a measurement is made hot, and averages over many sites."], "members": [{"member": "Cu", "r²SCAN": -0.01, "PBEsol": -0.02, "RPBE": -0.01}, {"member": "Rh", "r²SCAN": -0.08, "PBEsol": -0.1, "RPBE": -0.08}, {"member": "Ir", "r²SCAN": -0.21, "PBEsol": -0.21, "RPBE": -0.19}], "agreement": {"margin": 0.05, "all methods": {"on_each_member's_sign": {"agree": 2, "disagree": 0, "too_close_to_tell": 1}, "on_each_pair's_order": {"agree": 3, "disagree": 0}}, "PBEsol against r²SCAN": {"on_each_member's_sign": {"agree": 2, "disagree": 0, "too_close_to_tell": 1}, "on_each_pair's_order": {"agree": 3, "disagree": 0}, "mean_difference": -0.01, "mean_absolute_difference_as_percent_of_the_mean_size": 10.0, "mean_absolute_difference_in_changes_between_members_as_percent_of_their_mean_size": 10.0}, "RPBE against r²SCAN": {"on_each_member's_sign": {"agree": 2, "disagree": 0, "too_close_to_tell": 1}, "on_each_pair's_order": {"agree": 3, "disagree": 0}, "mean_difference": 0.00667, "mean_absolute_difference_as_percent_of_the_mean_size": 6.7, "mean_absolute_difference_in_changes_between_members_as_percent_of_their_mean_size": 10.0}}}, {"quantity": "change in the ideal work of separation, in eV for each guest, when the boundary is parted into two free faces, with the guest in its lowest form on or just under either face", "methods_and_checks": ["r²SCAN relaxations, from a learned potential's search, with the other methods as single points on those structures, scaled to their own lattices. They're at 0 K, with one guest in a small periodic cell. In our tests on 14 cases in metals, twice the area moved the lowest segregation energy by 0.04 eV on average (6% of the mean size, and at most 0.20 eV), and the change in the work of separation by 0.05 eV on average (5% of the mean size, and at most 0.39 eV). Harder searches on other potentials found a form over 0.05 eV lower, in the bulk or at the boundary, in none of 40 random cases, and on the faces in 1 of 40. This sort passed its lab check, of the sign of a guest's effect on cohesion in metals. Most of those measurements are loose, and the size of the change is unchecked."], "members": [{"member": "Cu", "r²SCAN": -2.2, "PBEsol": -1.95, "RPBE": -1.99}, {"member": "Rh", "note": "In r²SCAN, on the faces, the cell without the guest is magnetic, which may be an artefact.", "r²SCAN": -3.43, "PBEsol": -3.36, "RPBE": -3.25}, {"member": "Ir", "r²SCAN": -4.8, "PBEsol": -4.6, "RPBE": -4.47}], "agreement": {"margin": 0.05, "all methods": {"on_each_member's_sign": {"agree": 3, "disagree": 0}, "on_each_pair's_order": {"agree": 3, "disagree": 0}}, "PBEsol against r²SCAN": {"on_each_member's_sign": {"agree": 3, "disagree": 0}, "on_each_pair's_order": {"agree": 3, "disagree": 0}, "mean_difference": 0.173, "mean_absolute_difference_as_percent_of_the_mean_size": 5.0, "mean_absolute_difference_in_changes_between_members_as_percent_of_their_mean_size": 6.9}, "RPBE against r²SCAN": {"on_each_member's_sign": {"agree": 3, "disagree": 0}, "on_each_pair's_order": {"agree": 3, "disagree": 0}, "mean_difference": 0.24, "mean_absolute_difference_as_percent_of_the_mean_size": 6.9, "mean_absolute_difference_in_changes_between_members_as_percent_of_their_mean_size": 5.8}}}]}